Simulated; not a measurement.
{"formula": "La16Mg3Ni4Al", "space_group": "R3m", "property": "Bader charges", "method": {"name": "r²SCAN, with Bader's analysis of the density", "program": "our DFT code", "known_error": "In our tests on over 100 crystals, our DFT code's and VASP's mean charges of an element differed by 0.01 e in the median, and by about 0.3 e at most, in perchlorates, where our DFT code's match a calculation with all the electrons."}, "notes": ["Sites are numbered by element in the order of the structure's list, and are given only where an element's atoms differ by 0.05 e or more.", "A Bader charge is not an oxidation state: in a salt it's usually smaller, and in an alloy it also counts how the atoms share the space.", "Our own script averages the atoms' charges, and gives any maximum of the density on a bond between two like atoms of a non-metal or metalloid to those atoms.", "Electrons between the atoms, as in an electride, count as an atom's unless the density has a maximum there."], "structure": {"cell": {"a": 10.049, "c": 24.628}, "sites": [["La", "3a", 0, 0, 0], ["La", "9b", 0.123, 0.877, 0.6604], ["La", "9b", 0.1298, 0.8702, 0.4108], ["La", "9b", 0.2051, 0.7949, 0.7929], ["La", "9b", 0.2071, 0.7929, 0.9494], ["La", "9b", 0.2074, 0.7926, 0.2], ["Mg", "9b", 0.2314, 0.7686, 0.536], ["Ni", "3a", 0, 0, 0.2038], ["Ni", "9b", 0.1438, 0.8562, 0.059], ["Al", "3a", 0, 0, 0.7658]], "relaxed_in": "r²SCAN", "starting_structure": "a guess, made by putting other elements into another crystal's structure, and relaxing or resizing it with learned potentials"}, "values": {"mean_charges_e": {"La": 0.6, "Mg": -0.32, "Ni": -1.66, "Al": -2.03}, "charges_of_unlike_sites_e": {"La1": 0.83, "La2": 0.39, "La3": 0.72, "La4": 0.83, "La5": 0.63, "La6": 0.36}, "mean_basin_volumes_Å3": {"La": 31.1, "Mg": 25.9, "Ni": 25.8, "Al": 39.8}, "electrons_outside_the_atoms_per_formula_unit": 0.03}, "ground_state": {"method": "r²SCAN", "program": "our DFT code", "energy_above_hull_meV_per_atom": 9, "magnetic_order": "none"}, "notes_on_the_results": {"notes": ["The density has maxima away from the nuclei, whose 0.03 electrons per formula unit belong to no atom."]}, "run_times": {"this_property": ["Our DFT code, r²SCAN single point with Bader charges (24 atoms, 5×5×5 k-mesh): 69 s on 16 vCPUs (AMD EPYC)."]}}